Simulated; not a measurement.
{"series": "Paramagnetic Sn on a cation's site, where that cation's formal charge and the defect's charge add to +1, with S = 1/2", "what_changes": "the host or the site, and with them perhaps the atom that holds the spin", "about": "These values are gathered from the members' own records, and the series may have further members that aren't given here. A pair of members is compared in the methods that have both. The methods disagree on it if two put it in opposite orders, each by more than any stated margin, and it's otherwise too close to tell if one is within that margin. Signs are counted likewise. A percentage is null where the mean size is within the margin. Agreement between methods doesn't show that they're right.", "quantities": [{"quantity": "the isotropic hyperfine coupling of ¹¹⁹Sn, in MHz", "methods_and_checks": ["These are calculated by DFT in VASP, in HSE06, a dielectric-dependent PBE0, r²SCAN and PBEsol, all at HSE06's static structure, with no spin–orbit coupling. Even in the hybrids, a small isotropic part can be off by tens of per cent or more for that reason, as each record's tests on radicals show. Each cell has one k-point. For the same spin density a coupling goes as 1/S. Against measured couplings, HSE06's median error in size was 7% for nuclei other than transition-metal guests' own, which passed our check, and 39% for those, which missed it: d³ and d⁵ ions were too small, and the d⁷ and d⁸ ions of Co, Ni and Cu too large."], "members": [{"member": "Sn_La(-2) in hexagonal La₂O₃", "note": "never the lowest charge", "HSE06": 864.0, "DD-PBE0": 846.0, "r²SCAN": 1349.0, "PBEsol": 486.0}, {"member": "Sn_Y(-2) in bixbyite Y₂O₃", "note": "on site 1 of Y's 2 kinds (6 O at a mean 2.28 Å in the crystal); never the lowest charge", "HSE06": 755.0, "DD-PBE0": 762.0, "r²SCAN": 1338.0}]}, {"quantity": "the net spin in the space that is nearer to the guest than to any other atom, in electrons", "methods_and_checks": ["These are calculated by DFT in VASP, in HSE06, a dielectric-dependent PBE0, r²SCAN and PBEsol, all at HSE06's static structure, with no spin–orbit coupling. Even in the hybrids, a small isotropic part can be off by tens of per cent or more for that reason, as each record's tests on radicals show. Each cell has one k-point. For the same spin density a coupling goes as 1/S. Against measured couplings, HSE06's median error in size was 7% for nuclei other than transition-metal guests' own, which passed our check, and 39% for those, which missed it: d³ and d⁵ ions were too small, and the d⁷ and d⁸ ions of Co, Ni and Cu too large."], "members": [{"member": "Sn_La(-2) in hexagonal La₂O₃", "note": "never the lowest charge", "HSE06": 0.411, "DD-PBE0": 0.406, "r²SCAN": 0.397, "PBEsol": 0.353}, {"member": "Sn_Y(-2) in bixbyite Y₂O₃", "note": "on site 1 of Y's 2 kinds (6 O at a mean 2.28 Å in the crystal); never the lowest charge", "HSE06": 0.427, "DD-PBE0": 0.428, "r²SCAN": 0.422, "PBEsol": 0.383}], "agreement": {"margin": 0.02, "all methods": {"on_each_member's_sign": {"agree": 2, "disagree": 0}, "on_each_pair's_order": {"agree": 0, "disagree": 0, "too_close_to_tell": 1}}, "DD-PBE0 against HSE06": {"on_each_member's_sign": {"agree": 2, "disagree": 0}, "on_each_pair's_order": {"agree": 0, "disagree": 0, "too_close_to_tell": 1}, "mean_difference": -0.002, "mean_absolute_difference_as_percent_of_the_mean_size": 0.7, "mean_absolute_difference_in_changes_between_members_as_percent_of_their_mean_size": null}, "r²SCAN against HSE06": {"on_each_member's_sign": {"agree": 2, "disagree": 0}, "on_each_pair's_order": {"agree": 0, "disagree": 0, "too_close_to_tell": 1}, "mean_difference": -0.0095, "mean_absolute_difference_as_percent_of_the_mean_size": 2.3, "mean_absolute_difference_in_changes_between_members_as_percent_of_their_mean_size": null}, "PBEsol against HSE06": {"on_each_member's_sign": {"agree": 2, "disagree": 0}, "on_each_pair's_order": {"agree": 0, "disagree": 0, "too_close_to_tell": 1}, "mean_difference": -0.051, "mean_absolute_difference_as_percent_of_the_mean_size": 12.2, "mean_absolute_difference_in_changes_between_members_as_percent_of_their_mean_size": null}}}]}